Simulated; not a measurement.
{"material": "P6₃/mmc MoSe₂(0001) on F-43m CdSe(111)A", "family": "junctions of semiconductors and insulators", "design": {"substrate": "CdSe F-43m", "film": "MoSe2", "fit": 1}, "method": "One abrupt interface between two stoichiometric slabs in vacuum, at 0 K, with the film strained to the substrate. Each crystal was relaxed beforehand in r²SCAN+rVV10 in VASP. The learned potential PET-MAD ranked its faces and endings, and with D3 chose the arrangement, and but for a ferromagnet set the film's thinning and inner displacements and each slab's far face, which DFT holds as they are. r²SCAN+rVV10 in our DFT code (PAW, 480 eV, dipole correction) relaxed up to 6 Å on each side of the interface, and the same atoms of each slab alone, for up to three pairs of endings. The values are those of the pair with the highest work of separation less what its two cuts cost in the potential. Band edges are those of the unstrained bulk crystals in HSE06, plus any spin–orbit shift from r²SCAN in VASP, lined up by the atoms' potentials in each slab's middle, and followed to the interface along any field there.", "check_against_measurements": {"summary": "The valence offsets were compared with published measurements on 103 pairs, whatever face was measured, and the conduction offsets on 40, many of them derived from measured gaps. They were 0.91 and 0.93 eV off (root mean square). Half of the valence offsets were within 0.38 eV, but 19 missed by over 1 eV, and the worst by 3.9 eV. Sorted afterwards, those with a face that is said to be made neutral by a partly filled plane, or with a warning of a field, did no better than predicting no change, and those with a gap of over 6 eV were about 1.2 eV off. The work and the dipole are unchecked. About a fifth of the library was added after this comparison: most of its magnets, ordered alloys and semimetals, every crystal of over 24 atoms, and those with Pr, Nd or a noble gas.", "properties": {"valence offset": {"bar": "missed, with a mean error in a change of 0.92 eV, against a bar of 0.35 and 1.76 for predicting no change", "least_change_taken_as_resolved": "0.95 eV"}, "conduction offset": {"bar": "missed, with a mean error in a change of 0.70 eV, against a bar of 0.35 and 1.42 for predicting no change", "least_change_taken_as_resolved": "0.95 eV"}}}, "known_limit": "Our DFT code often warns that a k-mesh, which is shifted off Γ, lacks the crystal's symmetry. For 107 bulk crystals with that warning, the HSE06 gaps were within 0.1 eV of VASP's. Its effect on the slabs is untested.", "warnings": ["CdSe's bare levels, and so the dipole, are those of its partly filled plane, and may be far from a real surface's.", "Nothing tests whether the two crystals would react, or whether this interface could be grown. Other faces, endings or oxygen contents can give very different values."], "caution": "Some of these results are doubtful; see the notes after them.", "substrate": {"formula": "CdSe", "space_group": "F-43m", "lattice_lengths_A": [6.111, 6.111, 6.111], "face": "(111)A", "cells_in_the_ending": 4, "outer_planes_before_relaxing": "Se, Cd₄ at 2.6 Å", "hse06_gap_eV": 1.39, "spin_orbit_coupling_included": true, "bare_ionisation_energy_eV": 6.15, "bare_electron_affinity_eV": 4.76}, "film": {"formula": "MoSe2", "space_group": "P6_3/mmc", "lattice_lengths_A": [3.31, 3.31, 13.126], "face": "(0001)", "cells_in_the_ending": 1, "outer_planes_before_relaxing": "Se, Mo at 1.7 Å", "hse06_gap_eV": 1.4, "spin_orbit_coupling_included": true, "bare_ionisation_energy_eV": 5.34, "bare_electron_affinity_eV": 3.94}, "fit": "7 cells of MoSe₂(0001) on 4 of CdSe(111)A, with [41-50] along [10-1], in 64.7 Å² and 140 atoms; the film is strained by −1.3% and −1.3% in the plane and +1.0% along its normal", "values": {"valence_offset_eV": 0.93, "conduction_offset_eV": 0.94, "work_of_separation_J_per_m2": 0.2, "shortest_distance_across_A": 3.18, "interface_dipole_eV": 0.12, "alignment": "staggered (type II), with the lower conduction edge in CdSe and the higher valence edge in MoSe₂"}, "standard_errors": {}, "definitions": {"valence_offset_eV": "The film's valence edge less the substrate's.", "conduction_offset_eV": "The film's conduction edge less the substrate's.", "work_of_separation_J_per_m2": "The energy to part the interface into two relaxed slabs, with the film still strained.", "shortest_distance_across_A": "The shortest distance between an atom of the substrate and one of the film.", "interface_dipole_eV": "How far joining raises the film's levels against the substrate's, from where a common vacuum level puts them."}, "search": ["the learned potential PET-MAD, with D3's dispersion, relaxed 32 placings, and has a work of separation of 0.22 J/m² for this one", "CdSe(111)A is made neutral by a partly filled outer plane, and ends, before relaxing and in 4 cells of its face, in Se, Cd₄ at 2.6 Å", "MoSe₂ ends, before relaxing and in one cell of its face, in Se, Mo at 1.7 Å"], "other_endings": [], "bonding": "shortest distance across 3.18 Å (Se–Se, the film's atom first); contacts within 1.17 times their covalent radii and 0.7 Å of both atoms' shortest: none", "structure": {"cell_A": [[8.642, 0.0, 0.0], [-4.321, 7.484, 0.0], [0.0, 0.0, 64.0]], "symbols": "Se Se Se Cd Cd Cd Cd Se Se Se Se Cd Cd Cd Cd Se Se Se Se Cd Cd Cd Cd Se Se Se Se Cd Cd Cd Cd Se Se Se Se Cd Cd Cd Cd Se Se Se Se Cd Cd Cd Cd Se Se Se Se Cd Cd Cd Cd Se Se Mo Se Se Mo Se Se Mo Se Se Mo Se Se Mo Se Se Mo Se Se Mo Se Se Mo Se Se Mo Se Se Mo Se Se Mo Se Se Mo Se Se Mo Se Se Mo Se Se Mo Se Se Mo Se Se Mo Se Se Mo Se Se Mo Se Se Mo Se Se Mo Se Se Mo Se Se Mo Se Se Mo Se Se Mo Se Se Mo Se Se Mo Se Se Mo Se", "substrate_atoms": 56, "positions_from_the_learned_potential_A": [[2.12, 6.27, 7.23], [4.33, 2.44, 7.22], [-2.1, 6.27, 7.23], [4.33, 6.99, 8.31], [6.06, 4.0, 8.31], [4.34, 0.01, 8.3], [2.61, 4.0, 8.32], [0.01, 0.02, 10.91], [-2.15, 3.74, 10.91], [4.33, 0.0, 10.95], [2.16, 3.74, 10.91], [2.18, 1.25, 11.8], [0.0, 5.01, 11.8], [6.47, 1.24, 11.8], [4.33, 5.0, 11.81], [2.16, 1.25, 14.45], [0.0, 4.99, 14.45], [6.48, 1.25, 14.45], [4.32, 4.99, 14.45], [4.32, 2.49, 15.33], [2.16, 6.24, 15.33], [0.0, 2.49, 15.33], [-2.16, 6.24, 15.33], [4.32, 2.49, 17.98], [2.16, 6.24, 17.98], [0.0, 2.49, 17.98], [-2.16, 6.24, 17.98], [-2.16, 3.74, 18.86], [0.0, -0.0, 18.86], [2.16, 3.74, 18.86], [-0.0, 7.48, 18.86], [-2.16, 3.74, 21.5], [0.0, -0.0, 21.5], [2.16, 3.74, 21.5], [-0.0, 7.48, 21.5], [0.0, 4.99, 22.39], [2.16, 1.25, 22.39], [4.32, 4.99, 22.39], [6.48, 1.25, 22.39], [0.0, 4.99, 25.03], [2.16, 1.25, 25.03], [4.32, 4.99, 25.03], [6.48, 1.25, 25.03], [2.16, 6.24, 26.16], [4.32, 2.49, 25.81], [-2.16, 6.24, 25.8], [0.0, 2.5, 25.8], [2.14, 6.23, 29.03], [4.28, 2.5, 28.43], [-2.15, 6.24, 28.42], [-0.02, 2.46, 28.42], [0.16, 0.06, 29.63], [6.46, 3.74, 28.71], [4.15, 0.11, 29.63], [2.11, 3.54, 29.63], [2.13, 1.24, 31.06], [2.1, 6.23, 56.78], [3.95, 5.87, 55.11], [2.1, 6.23, 53.44], [3.95, 5.87, 50.16], [2.1, 6.22, 48.49], [3.95, 5.87, 46.82], [2.1, 6.22, 43.54], [3.95, 5.86, 41.87], [2.1, 6.22, 40.19], [3.96, 5.88, 36.92], [2.11, 6.22, 35.25], [3.97, 5.86, 33.58], [-0.98, 5.16, 56.78], [0.87, 4.8, 55.11], [-0.98, 5.16, 53.44], [0.87, 4.8, 50.16], [-0.99, 5.16, 48.49], [0.86, 4.8, 46.82], [-0.99, 5.15, 43.54], [0.86, 4.79, 41.87], [-0.99, 5.15, 40.19], [0.89, 4.79, 36.92], [-0.97, 5.13, 35.27], [0.87, 4.79, 33.57], [1.48, 3.02, 56.78], [3.34, 2.66, 55.11], [1.48, 3.02, 53.44], [3.33, 2.66, 50.16], [1.48, 3.02, 48.49], [3.33, 2.66, 46.82], [1.48, 3.01, 43.54], [3.33, 2.65, 41.87], [1.48, 3.01, 40.19], [3.34, 2.66, 36.92], [1.49, 3.02, 35.25], [3.36, 2.67, 33.61], [4.57, 4.09, 56.78], [6.42, 3.73, 55.11], [4.57, 4.09, 53.44], [6.42, 3.73, 50.16], [4.57, 4.09, 48.49], [6.42, 3.73, 46.82], [4.57, 4.08, 43.54], [6.42, 3.72, 41.87], [4.57, 4.08, 40.19], [6.43, 3.72, 36.95], [4.59, 4.1, 35.27], [6.43, 3.73, 33.58], [7.04, 1.95, 56.78], [0.25, 1.59, 55.11], [7.04, 1.95, 53.44], [0.25, 1.59, 50.16], [7.04, 1.95, 48.49], [0.25, 1.59, 46.82], [7.04, 1.94, 43.54], [0.25, 1.58, 41.87], [7.04, 1.94, 40.19], [0.26, 1.59, 36.91], [7.03, 1.95, 35.27], [0.24, 1.59, 33.61], [-3.45, 7.3, 56.78], [-1.6, 6.94, 55.11], [-3.45, 7.3, 53.44], [-1.6, 6.94, 50.16], [-3.46, 7.29, 48.49], [-1.6, 6.94, 46.82], [-3.46, 7.29, 43.54], [-1.61, 6.93, 41.87], [-3.46, 7.29, 40.19], [-1.6, 6.93, 36.92], [-3.45, 7.29, 35.25], [-1.59, 6.91, 33.61], [3.95, 0.88, 56.78], [5.81, 0.52, 55.11], [3.95, 0.88, 53.44], [5.8, 0.52, 50.16], [3.95, 0.88, 48.49], [5.8, 0.52, 46.82], [3.95, 0.87, 43.54], [5.8, 0.51, 41.87], [3.95, 0.87, 40.19], [5.8, 0.51, 36.92], [3.96, 0.87, 35.25], [5.81, 0.52, 33.57]], "relaxed_positions_A": [[2.12, 6.27, 7.23], [4.33, 2.44, 7.22], [-2.1, 6.27, 7.23], [4.33, 6.99, 8.31], [6.06, 4.0, 8.31], [4.34, 0.01, 8.3], [2.61, 4.0, 8.32], [0.01, 0.02, 10.91], [-2.15, 3.74, 10.91], [4.33, 0.0, 10.95], [2.16, 3.74, 10.91], [2.18, 1.25, 11.8], [0.0, 5.01, 11.8], [6.47, 1.24, 11.8], [4.33, 5.0, 11.81], [2.16, 1.25, 14.45], [0.0, 4.99, 14.45], [6.48, 1.25, 14.45], [4.32, 4.99, 14.45], [4.32, 2.49, 15.33], [2.16, 6.24, 15.33], [0.0, 2.49, 15.33], [-2.16, 6.24, 15.33], [4.32, 2.49, 17.98], [2.16, 6.24, 17.98], [0.0, 2.49, 17.98], [-2.16, 6.24, 17.98], [-2.16, 3.74, 18.86], [0.0, 0.0, 18.86], [2.16, 3.74, 18.86], [0.0, 7.48, 18.86], [-2.16, 3.74, 21.5], [0.0, 0.0, 21.5], [2.16, 3.74, 21.5], [0.0, 7.48, 21.5], [0.0, 4.99, 22.39], [2.16, 1.25, 22.39], [4.32, 4.99, 22.39], [6.48, 1.25, 22.39], [0.0, 4.99, 25.03], [2.16, 1.25, 25.03], [4.32, 4.99, 25.03], [6.48, 1.25, 25.03], [2.16, 6.23, 26.17], [4.32, 2.49, 25.82], [-2.16, 6.24, 25.82], [0.0, 2.5, 25.81], [2.14, 6.23, 29.01], [4.28, 2.51, 28.43], [-2.16, 6.24, 28.43], [-0.01, 2.46, 28.42], [0.16, 0.07, 29.63], [6.47, 3.73, 28.68], [4.14, 0.11, 29.63], [2.12, 3.54, 29.63], [2.13, 1.24, 31.06], [2.11, 6.23, 56.77], [3.96, 5.87, 55.1], [2.11, 6.23, 53.44], [3.96, 5.87, 50.16], [2.11, 6.23, 48.48], [3.96, 5.87, 46.81], [2.11, 6.22, 43.53], [3.96, 5.86, 41.86], [2.11, 6.22, 40.19], [3.96, 5.88, 36.94], [2.11, 6.22, 35.26], [3.97, 5.86, 33.59], [-0.97, 5.16, 56.77], [0.88, 4.8, 55.1], [-0.97, 5.16, 53.44], [0.88, 4.8, 50.16], [-0.98, 5.16, 48.48], [0.88, 4.8, 46.81], [-0.98, 5.15, 43.53], [0.87, 4.79, 41.86], [-0.98, 5.15, 40.19], [0.89, 4.79, 36.94], [-0.97, 5.14, 35.29], [0.87, 4.79, 33.59], [1.5, 3.02, 56.77], [3.35, 2.67, 55.1], [1.5, 3.02, 53.44], [3.35, 2.66, 50.16], [1.49, 3.02, 48.48], [3.34, 2.66, 46.81], [1.49, 3.01, 43.53], [3.34, 2.65, 41.86], [1.49, 3.01, 40.19], [3.35, 2.66, 36.95], [1.5, 3.01, 35.27], [3.36, 2.68, 33.62], [4.58, 4.09, 56.77], [6.43, 3.73, 55.1], [4.58, 4.09, 53.44], [6.43, 3.73, 50.16], [4.58, 4.09, 48.48], [6.43, 3.73, 46.81], [4.58, 4.08, 43.53], [6.43, 3.72, 41.86], [4.58, 4.08, 40.19], [6.43, 3.72, 36.96], [4.59, 4.09, 35.29], [6.43, 3.73, 33.61], [7.05, 1.95, 56.77], [0.26, 1.6, 55.1], [7.05, 1.95, 53.44], [0.26, 1.59, 50.16], [7.05, 1.95, 48.48], [0.26, 1.59, 46.81], [7.05, 1.94, 43.53], [0.26, 1.58, 41.86], [7.05, 1.94, 40.19], [0.26, 1.59, 36.95], [7.04, 1.94, 35.29], [0.23, 1.59, 33.62], [-3.44, 7.3, 56.77], [-1.59, 6.94, 55.1], [-3.44, 7.3, 53.44], [-1.59, 6.94, 50.16], [-3.45, 7.3, 48.48], [-1.59, 6.94, 46.81], [-3.45, 7.29, 43.53], [-1.6, 6.93, 41.86], [-3.45, 7.29, 40.19], [-1.6, 6.93, 36.95], [-3.44, 7.3, 35.27], [-1.59, 6.91, 33.62], [3.96, 0.89, 56.77], [5.82, 0.53, 55.1], [3.96, 0.88, 53.44], [5.81, 0.52, 50.16], [3.96, 0.88, 48.48], [5.81, 0.52, 46.81], [3.96, 0.87, 43.53], [5.81, 0.52, 41.86], [3.96, 0.87, 40.19], [5.8, 0.51, 36.94], [3.96, 0.87, 35.27], [5.81, 0.52, 33.59]], "largest_force_eV_per_A": 0.066}, "notes_on_the_results": {"warnings": ["The interface has rearranged, moving an atom of Se in CdSe by 2.7 Å. The work includes that, and another search could end elsewhere."]}, "run_times": ["structure search with the learned potential PET-MAD and D3 (140 atoms): 155 s on 16 vCPUs (AMD EPYC).", "r²SCAN+rVV10 potentials and edges of a bulk crystal in our DFT code, 2 runs (2 to 6 atoms): 5 to 6 s each on 16 vCPUs (AMD EPYC, Intel Xeon).", "HSE06 band edges of a bulk crystal in our DFT code, 2 runs (2 to 6 atoms): 9 to 11 s each on 16 vCPUs (AMD EPYC, Intel Xeon).", "r²SCAN+rVV10 relaxation of a slab in our DFT code, 3 runs (56 to 140 atoms): 35 to 215 s each on 16 vCPUs (AMD EPYC).", "r²SCAN+rVV10 single point of a slab in our DFT code, 3 runs (56 to 140 atoms): 75 to 537 s each on 16 vCPUs (AMD EPYC)."]}